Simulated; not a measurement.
{"reaction": "Si(CH3)3(N(CH3)2) + HI → SiI(CH3)3 + HN(CH3)2", "what": "Protolysis in the gas: the I of HI takes the place of N(CH3)2 on Si, and that leaves with its H.", "about": "One reaction of two uncharged molecules in the gas. The first is a precursor for atomic layer or chemical vapour deposition, a fragment of one or the product of its earlier exchanges, and the other a co-reactant, etchant, by-product or radical that it may meet. Such reactions run where doses overlap, and are only analogues of those on a surface. The reaction was listed by rule, so the same pair may react faster in another way, and its molecules may never have been made. Each is taken as a monomer, though some, such as BH3 and many of Al's, dimerise. Formulas show which atoms are joined, and no multiple bonds.", "method": {"program": "PySCF 2.15.1, in Gaussian basis sets with density fitting. Elements beyond Kr have scalar-relativistic core potentials, and lighter ones no relativity.", "search": "The learned potential OrbMol-v2 searched each molecule's shapes, conformers and spins. It sought the path from random guesses with the bonds half made, and by drawing the free molecules together, and followed each saddle down on both sides. Isomers of one complex are taken to interconvert freely.", "structures": "The lowest few forms of each molecule and the lowest path's saddles were relaxed in ωB97X-D3(BJ), in def2-TZVP with def2-SVP on C and H. So were that path's intermediates, and the reactants' complex and the deepest one where the potential binds them by over 34 kJ/mol, in one whole spin. That functional also gave the harmonic vibrations (by finite differences), the dipoles, the Mayer bond orders and the Hirshfeld charges, whose free atoms are spherical, spin-restricted Hartree–Fock ones.", "energies": "Single points on those structures in def2-TZVPD, with no counterpoise correction. ωB97M-V is the main method, and each molecule has the spin that is lowest in it. Open shells are unrestricted, and so is a singlet saddle, pair's complex or molecule with a partly filled d shell, where ωB97X-D3(BJ) finds that lower. Those states were tested for stability only in that functional, from which the others start. The d⁰ molecules of Cr, Ru and Os were tested too, unless a doubt says otherwise, but are taken as open shells only where all four functionals prefer that by 8 kJ/mol or more, since exact exchange favours it. Other singlet molecules are restricted and untested. r²SCAN has no exact exchange, and usually puts barriers too low. Spin–orbit coupling is left out, but for the levels of free O, OH and halogen atoms, which are from separate first-order PBE0 runs in our DFT code.", "CCSD(T)": "On restricted Hartree–Fock orbitals with a frozen core, in def2-TZVPP, plus MP2's change on going to def2-QZVPP. It isn't extrapolated to a complete basis. Transition metals' outer s and p shells, and the d shells of Ga to Br and In to I, are correlated in these valence bases with no counterpoise correction, which overbinds their saddles and complexes (by up to 26 kJ/mol, or 39%, in a few tests in MP2).", "thermal_terms": "Ideal gases at 1 bar, of rigid rotors with unscaled harmonic vibrations, each in one conformer. The entropy of modes under about 100 cm⁻¹ is damped by Grimme's formula. All the methods share these terms.", "rates": "Transition-state theory from the free reactants over each saddle, with Eckart's tunnelling. That is in series with their meeting, as hard spheres 5 Å across, and with the products' parting, by detailed balance with such a meeting (or for a single product, with its falling apart at kT/h). They're forward rates, in the limit of high pressure, with any complex in a steady state. An error of 10 kJ/mol changes one eightfold at 300 °C. The shared entropies' error can be tenfold too, and isn't in the spread."}, "known_errors": ["Against measurements on small molecules, ωB97M-V missed three of our five marks. Its reaction enthalpies are off by 7 kJ/mol on average (8%) in 27 cases with no transition metal, which passed, and by 20 (24%) in 14 with one, which missed. Its 16 rates of abstraction are off threefold on average, which passed. Its 12 other rates are off twentyfold, and their changes between like cases by 106%, which missed. The worst are its only two of transition metals: Ti(NMe2)4 with NH3 is ten million times too slow, for no known reason, and Fe(CO)4 with H2, which changes spin, 20,000 times too fast. Its 20 activation energies are off by 7 kJ/mol (42%), which missed. In that order CCSD(T), which lacks that Ti case, is off by 6%, 16%, elevenfold, eightfold and 21%. Four more cases have no calculated rate. Nearly all the rates are of silanes and germanes, and none is of Mo, W, Ru, Rh or Ir, nor of an exchange between centres, a silylation, an addition to an oxo or a transfer of O.", "In 47 random cases with a rate, most of them small, a separate search from other random starts gave one over ten times higher in 1 (2%), by 300,000 times, and over ten times lower in 2.", "DFT refines only the potential's lowest saddle for a stage, unless that fails. "], "molecules": {"Si(CH3)3(N(CH3)2)": {"spin": "singlet", "reacting_bonds": ["Si–N 1.74 Å, order 1.07"], "charges_e": ["Si +0.41"], "dipole_D": 0.31, "symmetry_number": 1}, "HI": {"spin": "singlet", "reacting_bonds": ["H–I 1.61 Å, order 0.99"], "dipole_D": 0.51, "symmetry_number": 1}, "SiI(CH3)3": {"spin": "singlet", "reacting_bonds": ["Si–I 2.45 Å, order 1.06"], "charges_e": ["Si +0.35"], "dipole_D": 2.63, "symmetry_number": 3}, "HN(CH3)2": {"spin": "singlet", "reacting_bonds": ["H–N 1.01 Å, order 0.98"], "dipole_D": 1.07, "symmetry_number": 1}}, "reaction_enthalpy_at_298_K_kJ_mol": {"ωB97M-V": -37.4, "PW6B95-D3(BJ)": -43.5, "PBE0-D3(BJ)": -47.0, "r²SCAN-D4": -41.5, "CCSD(T)": -38.9, "range": "9.6 kJ/mol, 23% of their mean size", "signs": "agree"}, "of_which_zero_point_kJ_mol": 15.2, "reaction_entropy_at_298_K_J_mol_K": 14.1, "ωB97M-V_reaction_free_energy_at_1_bar_kJ_mol": {"100 °C": -43.1, "200 °C": -44.9, "300 °C": -46.7, "400 °C": -48.4}, "paths": [{"whole_spin": "singlet", "tries": 128, "path": "The lowest found. A lower one may exist.", "stages": [{"no_barrier": "On the potential the free reactants can fall together into an intermediate with no barrier. ωB97X-D3(BJ) single points at 18 places on that approach, from +3 to -89 kJ/mol over those molecules in their lowest spins, show none over 4 kJ/mol, though one between two of them wouldn't show, and that functional and basis tend to bind more than ωB97M-V does."}, {"saddle_between": "an intermediate that of the reacting bonds has only the old Si–N and the new H–N and the products' complex, by descents on the potential, whose saddle is like this one", "imaginary_mode_cm-1": "103i", "enthalpy_over_the_free_reactants_at_298_K_kJ_mol": {"ωB97M-V": 10.3, "PW6B95-D3(BJ)": 5.5, "PBE0-D3(BJ)": 0.0, "r²SCAN-D4": 6.8, "range": "10.3 kJ/mol, of values near zero", "signs": "too near zero to tell"}, "of_which_zero_point_kJ_mol": 26.8, "entropy_at_298_K_J_mol_K": -172.0, "parting": ["Si–N 2.09 Å, order 0.58", "H–I 2.47 Å, order 0.09"], "forming": ["Si–I 2.78 Å, order 0.68", "H–N 1.02 Å, order 0.91"], "charge_on_the_first_reactants_atoms_e": 0.2, "structure_Å": "C 0.00 0.00 0.00; H 0.21 0.78 0.74; H 0.93 -0.31 -0.49; H -0.45 -0.87 0.51; N -0.93 0.54 -1.01; C -1.28 -0.47 -2.02; H -1.65 -1.38 -1.53; H -2.07 -0.07 -2.68; H -0.41 -0.72 -2.63; Si -0.28 2.39 -1.76; C -1.58 2.51 -3.10; H -1.63 3.56 -3.45; H -1.34 1.88 -3.97; H -2.59 2.25 -2.74; C 0.51 4.09 -1.52; H 1.16 4.11 -0.63; H 1.14 4.33 -2.40; H -0.25 4.88 -1.40; C 1.30 1.53 -2.39; H 1.22 0.48 -2.71; H 1.65 2.12 -3.25; H 2.10 1.59 -1.63; I -1.78 3.09 0.47; H -1.77 0.83 -0.52"}], "lowest_complexes_found": [{"what": "an intermediate that of the reacting bonds has only the old Si–N and the new H–N", "enthalpy_over_the_free_reactants_at_298_K_kJ_mol": {"ωB97M-V": -69.2, "PW6B95-D3(BJ)": -65.4, "PBE0-D3(BJ)": -79.8, "r²SCAN-D4": -75.7, "range": "14.4 kJ/mol, 20% of their mean size", "signs": "agree"}, "entropy_at_298_K_J_mol_K": -148.5, "parting": ["Si–N 1.85 Å, order 0.80", "H–I 2.17 Å, order 0.53"], "forming": ["Si–I 4.08 Å, order 0.04", "H–N 1.08 Å, order 0.70"], "charge_on_the_first_reactants_atoms_e": 0.49}]}], "rates": {"°C": [100, 200, 300, 400], "log10_rate_constant_cm3_per_molecule_and_s": {"ωB97M-V": [-16.8, -16.3, -16.0, -15.7], "PW6B95-D3(BJ)": [-16.1, -15.8, -15.6, -15.4], "PBE0-D3(BJ)": [-15.4, -15.2, -15.1, -14.9], "r²SCAN-D4": [-16.3, -15.9, -15.7, -15.5], "range": [1.4, 1.1, 0.9, 0.8]}, "ωB97M-V_log10_chance_per_collision": [-7.3, -6.8, -6.5, -6.3], "ωB97M-V_limited_at_300_°C_by": "a saddle", "ωB97M-V_tunnelling_factor_at_the_highest_saddle": [1.0, 1.0, 1.0, 1.0]}, "doubts": ["Some of these results are doubtful; see the notes after them."], "notes_on_the_results": {"doubts": ["Its highest saddle lies below the free reactants in electronic energy, where transition-state theory overstates the rate."]}, "run_times": ["search over shapes, conformers and spins, with the learned potential OrbMol-v2, 4 runs (2 to 22 atoms): 7 to 74 s each on 4 vCPUs (AMD EPYC, Intel Xeon).", "ωB97X-D3(BJ) relaxations and vibrations, and single points in four functionals, in PySCF, 2 runs (14 to 22 atoms): 281 to 660 s each on 8 vCPUs (AMD EPYC).", "ωB97X-D3(BJ) relaxations and vibrations, and single points in four functionals, in PySCF, 2 runs (2 to 10 atoms): 11 to 95 s each on 4 vCPUs (AMD EPYC).", "search for a reaction's path, with the learned potential OrbMol-v2, 2 runs (24 atoms): 525 to 942 s each on 16 vCPUs (AMD EPYC, Intel Xeon).", "ωB97X-D3(BJ) single points along a path, in PySCF (24 atoms): 303 s on 8 vCPUs (AMD EPYC).", "ωB97X-D3(BJ) saddle search and vibrations, and single points in four functionals, in PySCF (24 atoms): 1,585 s on 8 vCPUs (Intel Xeon).", "ωB97X-D3(BJ) relaxation of a complex, its vibrations, and single points in four functionals, in PySCF (24 atoms): 1,939 s on 8 vCPUs (AMD EPYC).", "CCSD(T) in a triple-zeta basis, and MP2 in that and a quadruple-zeta one, in PySCF (22 atoms): 2,165 s on 32 vCPUs (AMD EPYC).", "CCSD(T) in a triple-zeta basis, and MP2 in that and a quadruple-zeta one, in PySCF, 2 runs (2 to 10 atoms): 5 to 91 s each on 4 vCPUs (AMD EPYC).", "CCSD(T) in a triple-zeta basis, and MP2 in that and a quadruple-zeta one, in PySCF (14 atoms): 568 s on 16 vCPUs (AMD EPYC)."]}